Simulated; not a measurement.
{"material": "Fm-3m LaMg₃(111) on R-3m Ge₄As₂Te₇(0001)", "family": "metals on semiconductors and insulators", "design": {"substrate": "Ge4As2Te7", "film": "LaMg3", "fit": 1}, "method": "One abrupt interface between two stoichiometric slabs in vacuum, at 0 K, with the film strained to the substrate. Indices are on the axes of each space group's standard setting. Each crystal was relaxed beforehand in r²SCAN+rVV10 in VASP. The learned potential PET-MAD ranked its faces and endings, and with D3 chose the arrangement, and but for magnetic metals and some other magnets set the film's thinning and inner displacements and each slab's far face, which DFT holds as they are. r²SCAN+rVV10 in our DFT code (PAW, 480 eV, dipole correction) relaxed up to 6 Å on each side of the interface, and the same atoms of each slab alone, for up to three pairs of endings. The values are those of the pair with the highest work of separation less the cost of its two cuts, which is the potential's. Band edges are those of the unstrained bulk crystals in HSE06, plus any spin–orbit shift, lined up by the atoms' potentials in each slab's middle, and followed to the interface along any field there. The spin–orbit shifts of Ge₄As₂Te₇ are HSE06's own, on that build. They're how far the whole zone's edges move, against the mean potential, when the coupling is turned on.", "check_against_measurements": {"summary": "The barriers were compared with published measurements on 249 pairs, whatever face was measured and with a pair's two barriers related by its measured gap, and were 0.45 eV off for electrons and 0.53 for holes (root mean square), with the largest misses on wide gaps. Their differences between two substrates under one metal beat predicting none, though for electrons only narrowly without the gaps of over 5 eV, but those between two metals on one substrate didn't: they were 0.44 eV off against 0.38, though 70% of those measured at 0.2 eV or more had the right sign. The works were compared with those of 62 pairs, mostly from liquid drops on ceramics or glass and then raised by 28% (the median by which the solid metals' calculated surface energies exceed their liquids' measured surface tensions), and were 0.76 J/m² too high on average, most of all on nitrides, SiC and diamond, and their differences were worse than predicting none (1.04 against 0.54 J/m²). The dipole is unchecked. Where two metals' barriers were calculated to differ by 0.65 eV or more, the measured difference was typically a third of that, so a ranking of metals is the calculation's, and may not hold in real contacts. The 25 electron barriers that were calculated at 0.6 eV or less, with 1.5 eV or more for holes, were 0.5 eV too low on average. About a fifth of the library was added after this comparison: most of its magnets, ordered alloys and semimetals, every crystal of over 24 atoms, and those with Pr, Nd or a noble gas. Eleven electron barriers with those metals, seven of them Cr's, were then 0.77 eV off, or 0.43 without Cr on BN, which was 2.2 eV too low. Three more were stopped unfinished.", "properties": {"electron barrier": {"bar": "missed, with an error in a change of substrate of 0.63 eV, against a bar of 0.40 and 1.31 for predicting no change", "least_change_taken_as_resolved": "0.65 eV"}, "hole barrier": {"bar": "missed, with an error in a change of substrate of 0.80 eV, against a bar of 0.40 and 1.71 for predicting no change", "least_change_taken_as_resolved": "0.8 eV"}}, "failed": {"a barrier's change between two metals on one substrate": "an error of 0.44 eV, against a bar of 0.40 and 0.38 for predicting no change", "work of separation": "an error in a change of 1.04 J/m², against a bar of 0.45 and 0.54 for predicting no change"}}, "known_limit": "Against measurements of liquid metals on crystals with a gap, this method's works of separation did worse than predicting no change. They are those of ideal, clean faces, and can be many times the measured ones, above all on diamond, SiC and nitrides. Our DFT code often warns that a k-mesh, which is shifted off Γ, lacks the crystal's symmetry. For 107 bulk crystals with that warning, the HSE06 gaps were within 0.1 eV of VASP's. Its effect on the slabs is untested.", "warnings": ["Nothing tests how far the two crystals would react in time, or whether this interface could be grown. Other faces, endings or oxygen contents can give very different values."], "caution": "Some of these results are doubtful; see the notes after them.", "substrate": {"formula": "Ge4As2Te7", "space_group": "R-3m", "lattice_lengths_A": [4.142, 4.142, 70.963], "face": "(0001)", "cells_in_the_ending": 1, "outer_planes_before_relaxing": "Te, As at 1.5 Å", "on_the_relaxed_bare_face": "each element's outermost atom lies at a depth of 0.0 Å for Te, 1.5 Å for As and 5.0 Å for Ge", "hse06_gap_eV": 0.12, "r2scan_rvv10_gap_without_spin_orbit_coupling_eV": 0.11, "spin_orbit_coupling_included": true, "bare_ionisation_energy_eV": 4.47, "bare_electron_affinity_eV": 4.35}, "film": {"formula": "LaMg3", "space_group": "Fm-3m", "lattice_lengths_A": [7.47, 7.47, 7.47], "face": "(111)", "cells_in_the_ending": 1, "outer_planes_before_relaxing": "Mg, Mg at 1.1 Å, Mg at 2.2 Å", "on_the_relaxed_bare_face": "each element's outermost atom lies at a depth of 0.0 Å for Mg and 3.0 Å for La", "note": "The lattice lengths are the unstrained crystal's, and the bare levels the strained film's.", "bare_work_function_eV": 2.84}, "fit": "4 cells of LaMg₃(111) on 7 of Ge₄As₂Te₇(0001), with [1-10] along [41-50], in 104.0 Å² and 139 atoms; the film is strained by +3.8% and +3.8% in the plane and −1.3% along its normal", "values": {"electron_barrier_eV": null, "hole_barrier_eV": null, "work_of_separation_J_per_m2": null, "shortest_distance_across_A": null, "interface_dipole_eV": null}, "standard_errors": {"electron_barrier_eV": null, "hole_barrier_eV": null, "interface_dipole_eV": null}, "definitions": {"electron_barrier_eV": "The substrate's conduction edge less the Fermi level.", "hole_barrier_eV": "The Fermi level less the substrate's valence edge.", "work_of_separation_J_per_m2": "The energy to part the interface into two relaxed slabs, with the film still strained.", "shortest_distance_across_A": "The shortest distance between an atom of the substrate and one of the film.", "interface_dipole_eV": "How far joining raises the film's levels against the substrate's, from where a common vacuum level puts them.", "standard_errors": "Rough allowances for tied endings, a field in a slab, charge in r²SCAN's bands or a semimetal's gap on the k-mesh. They aren't statistical, and leave out the method's own error."}, "search": ["Ge₄As₂Te₇ ends, before relaxing and in one cell of its face, in Te, As at 1.5 Å", "LaMg₃ ends, before relaxing and in one cell of its face, in Mg, Mg at 1.1 Å, Mg at 2.2 Å"], "other_endings": [], "bonding": null, "structure": {"cell_A": [[-2.071, 10.762, 0.0], [-8.285, -7.175, 0.0], [0.0, 0.0, 48.0]], "symbols": "Te As Te Ge Te Ge Te Ge Te Ge Te As Te Te As Te Ge Te Ge Te Ge Te Ge Te As Te Te As Te Ge Te Ge Te Ge Te Ge Te As Te Te As Te Ge Te Ge Te Ge Te Ge Te As Te Te As Te Ge Te Ge Te Ge Te Ge Te As Te Te As Te Ge Te Ge Te Ge Te Ge Te As Te Te As Te Ge Te Ge Te Ge Te Ge Te As Te La Mg Mg Mg La Mg Mg Mg La Mg Mg Mg La Mg Mg Mg La Mg Mg Mg La Mg Mg Mg La Mg Mg Mg La Mg Mg Mg La Mg Mg Mg La Mg Mg Mg La Mg Mg Mg La Mg Mg Mg", "substrate_atoms": 91, "positions_from_the_learned_potential_A": [[-4.14, 7.18, 6.99], [-6.21, -1.2, 8.53], [-4.14, -2.39, 10.36], [-6.21, -3.59, 12.03], [-6.21, -1.2, 13.82], [-4.14, -2.39, 15.54], [-6.21, -3.59, 17.3], [-6.21, -1.2, 19.06], [-4.14, -2.39, 20.77], [-4.14, -0.0, 22.57], [-6.19, -1.24, 24.34], [-4.16, -2.4, 25.83], [-8.18, 0.08, 27.58], [-4.14, 0.0, 6.99], [-8.28, 2.39, 8.53], [-6.21, 1.2, 10.36], [-8.28, 0.0, 12.03], [-8.28, 2.39, 13.82], [-6.21, 1.2, 15.54], [-8.28, 0.0, 17.3], [-8.28, 2.39, 19.06], [-6.21, 1.2, 20.77], [-6.21, 3.59, 22.57], [-8.29, 2.39, 24.33], [-6.14, 1.42, 26.01], [-2.06, 10.63, 27.59], [-10.35, 3.59, 6.99], [-4.14, 2.39, 8.53], [-2.07, 1.2, 10.36], [-4.14, 0.0, 12.03], [-4.14, 2.39, 13.82], [-2.07, 1.2, 15.54], [-4.14, 0.0, 17.3], [-4.14, 2.39, 19.06], [-2.07, 1.2, 20.77], [-2.07, 3.59, 22.57], [-4.13, 2.42, 24.32], [-2.1, 1.1, 26.1], [-6.33, 3.65, 27.58], [-2.07, 3.59, 6.99], [-6.21, 5.98, 8.53], [-4.14, 4.78, 10.36], [-6.21, 3.59, 12.03], [-6.21, 5.98, 13.82], [-4.14, 4.78, 15.54], [-6.21, 3.59, 17.3], [-6.21, 5.98, 19.06], [-4.14, 4.78, 20.77], [-4.14, 7.17, 22.57], [-6.19, 6.02, 24.34], [-4.22, 4.84, 26.1], [-6.39, -3.59, 27.93], [-6.21, 3.59, 6.99], [-8.28, -4.78, 8.53], [-8.28, 4.78, 10.36], [-10.36, 3.59, 12.03], [-8.28, -4.78, 13.82], [-8.28, 4.78, 15.54], [0.0, 0.0, 17.3], [-8.28, -4.78, 19.06], [-8.28, 4.78, 20.77], [-6.21, -3.59, 22.57], [-8.32, -4.78, 24.32], [-8.54, 4.74, 26.01], [-2.06, 3.58, 27.83], [-6.21, -3.59, 6.99], [-2.07, 5.98, 8.53], [-8.28, -2.39, 10.36], [-2.07, 3.59, 12.03], [-2.07, 5.98, 13.82], [-8.28, -2.39, 15.54], [-2.07, 3.59, 17.3], [-2.07, 5.98, 19.06], [-8.28, -2.39, 20.77], [-8.28, -0.0, 22.57], [-2.06, 5.95, 24.32], [-8.22, -2.38, 26.1], [-4.04, 7.02, 27.94], [-8.28, 0.0, 6.99], [-2.07, -1.2, 8.53], [-2.07, 8.37, 10.36], [-4.14, 7.17, 12.03], [-2.07, -1.2, 13.82], [-2.07, 8.37, 15.54], [-4.14, 7.17, 17.3], [-2.07, -1.2, 19.06], [-2.07, 8.37, 20.77], [-0.0, -0.0, 22.57], [-2.13, -1.2, 24.35], [-1.93, 8.17, 26.01], [-4.06, 0.16, 27.94], [-2.06, 3.59, 41.01], [-7.23, -2.99, 40.05], [-9.31, -0.6, 39.08], [-2.07, 3.59, 37.86], [-7.25, -2.99, 36.87], [-9.32, -0.6, 35.89], [-2.07, 3.59, 34.78], [-7.22, -3.04, 33.73], [-9.26, -0.65, 32.69], [-2.08, 3.58, 31.3], [-7.2, -2.78, 30.76], [-1.63, 6.11, 29.45], [-3.09, 8.97, 41.01], [-8.27, 2.39, 40.05], [-8.27, -5.98, 39.08], [-3.1, 8.97, 37.86], [-8.29, 2.39, 36.87], [-8.28, -5.98, 35.89], [-3.1, 8.97, 34.78], [-8.3, 2.37, 33.66], [-8.3, -5.99, 32.69], [-3.07, 8.82, 31.37], [-8.28, 2.39, 30.57], [-8.37, -5.23, 29.45], [-6.2, 0.0, 41.01], [-3.09, 0.6, 40.05], [-5.17, 2.99, 39.08], [-6.21, 0.0, 37.86], [-3.11, 0.6, 36.87], [-5.17, 2.99, 35.89], [-6.21, 0.0, 34.78], [-3.17, 0.62, 33.71], [-5.21, 3.08, 32.69], [-6.09, 0.1, 31.35], [-2.93, 0.44, 30.76], [-4.49, 2.69, 29.46], [-7.23, 5.38, 41.01], [-4.13, 5.98, 40.05], [-4.13, -2.39, 39.08], [-7.25, 5.38, 37.86], [-4.14, 5.98, 36.87], [-4.14, -2.39, 35.89], [-7.24, 5.38, 34.78], [-4.09, 6.04, 33.72], [-4.16, -2.4, 32.71], [-7.38, 5.44, 31.29], [-4.34, 5.91, 30.76], [-4.14, -2.39, 29.36]], "relaxed_positions_A": [[-4.14, 7.18, 6.99], [-6.21, -1.2, 8.53], [-4.14, -2.39, 10.36], [-6.21, -3.59, 12.03], [-6.21, -1.2, 13.82], [-4.14, -2.39, 15.54], [-6.21, -3.59, 17.3], [-6.21, -1.2, 19.06], [-4.14, -2.39, 20.77], [-4.14, 0.0, 22.57], [-6.21, -1.23, 24.29], [-4.14, -2.39, 25.73], [-8.16, 0.05, 27.54], [-4.14, 0.0, 6.99], [-8.28, 2.39, 8.53], [-6.21, 1.2, 10.36], [-8.28, 0.0, 12.03], [-8.28, 2.39, 13.82], [-6.21, 1.2, 15.54], [-8.28, 0.0, 17.3], [-8.28, 2.39, 19.06], [-6.21, 1.2, 20.77], [-6.21, 3.59, 22.57], [-8.31, 2.42, 24.22], [-6.07, 1.48, 25.96], [-2.06, 10.61, 27.55], [-10.35, 3.59, 6.99], [-4.14, 2.39, 8.53], [-2.07, 1.2, 10.36], [-4.14, 0.0, 12.03], [-4.14, 2.39, 13.82], [-2.07, 1.2, 15.54], [-4.14, 0.0, 17.3], [-4.14, 2.39, 19.06], [-2.07, 1.2, 20.77], [-2.07, 3.59, 22.57], [-4.14, 2.43, 24.26], [-2.13, 1.13, 26.21], [-6.3, 3.67, 27.53], [-2.07, 3.59, 6.99], [-6.21, 5.98, 8.53], [-4.14, 4.78, 10.36], [-6.21, 3.59, 12.03], [-6.21, 5.98, 13.82], [-4.14, 4.78, 15.54], [-6.21, 3.59, 17.3], [-6.21, 5.98, 19.06], [-4.14, 4.78, 20.77], [-4.14, 7.17, 22.57], [-6.21, 6.03, 24.28], [-4.2, 4.88, 26.2], [-6.41, -3.57, 28.0], [-6.21, 3.59, 6.99], [-8.28, -4.78, 8.53], [-8.28, 4.78, 10.36], [-10.36, 3.59, 12.03], [-8.28, -4.78, 13.82], [-8.28, 4.78, 15.54], [0.0, 0.0, 17.3], [-8.28, -4.78, 19.06], [-8.28, 4.78, 20.77], [-6.21, -3.59, 22.57], [-8.36, -4.78, 24.24], [-8.61, 4.71, 25.95], [-2.04, 3.54, 28.0], [-6.21, -3.59, 6.99], [-2.07, 5.98, 8.53], [-8.28, -2.39, 10.36], [-2.07, 3.59, 12.03], [-2.07, 5.98, 13.82], [-8.28, -2.39, 15.54], [-2.07, 3.59, 17.3], [-2.07, 5.98, 19.06], [-8.28, -2.39, 20.77], [-8.28, 0.0, 22.57], [-2.06, 5.96, 24.25], [-8.19, -2.41, 26.19], [-4.03, 6.97, 27.99], [-8.28, 0.0, 6.99], [-2.07, -1.2, 8.53], [-2.07, 8.37, 10.36], [-4.14, 7.17, 12.03], [-2.07, -1.2, 13.82], [-2.07, 8.37, 15.54], [-4.14, 7.17, 17.3], [-2.07, -1.2, 19.06], [-2.07, 8.37, 20.77], [0.0, 0.0, 22.57], [-2.12, -1.21, 24.3], [-1.86, 8.14, 25.95], [-3.98, 0.14, 28.03], [-2.04, 3.59, 41.1], [-7.22, -2.99, 40.13], [-9.3, -0.59, 39.17], [-2.06, 3.59, 37.95], [-7.24, -2.98, 36.96], [-9.3, -0.59, 35.98], [-2.05, 3.59, 34.86], [-7.22, -3.06, 33.77], [-9.24, -0.61, 32.74], [-2.05, 3.59, 31.28], [-7.19, -2.75, 30.76], [-1.57, 6.26, 29.53], [-3.08, 8.97, 41.1], [-8.25, 2.4, 40.13], [-8.26, -5.97, 39.17], [-3.09, 8.97, 37.95], [-8.27, 2.4, 36.96], [-8.27, -5.97, 35.98], [-3.09, 8.97, 34.86], [-8.28, 2.38, 33.78], [-8.28, -6.03, 32.75], [-3.06, 8.82, 31.36], [-8.27, 2.38, 30.73], [-8.26, -5.35, 29.53], [-6.19, 0.0, 41.1], [-3.08, 0.6, 40.13], [-5.15, 3.0, 39.17], [-6.2, 0.01, 37.95], [-3.1, 0.6, 36.96], [-5.16, 2.99, 35.98], [-6.2, 0.01, 34.86], [-3.16, 0.61, 33.77], [-5.2, 3.04, 32.74], [-6.08, 0.1, 31.33], [-2.9, 0.43, 30.77], [-4.62, 2.65, 29.52], [-7.22, 5.39, 41.1], [-4.11, 5.98, 40.13], [-4.12, -2.39, 39.17], [-7.23, 5.39, 37.95], [-4.13, 5.99, 36.96], [-4.13, -2.39, 35.98], [-7.23, 5.39, 34.86], [-4.07, 6.01, 33.78], [-4.13, -2.41, 32.75], [-7.38, 5.43, 31.33], [-4.35, 5.9, 30.77], [-4.12, -2.42, 29.41]], "largest_force_eV_per_A": 0.07}, "notes_on_the_results": {"warnings": ["Spin–orbit coupling may close or invert Ge₄As₂Te₇'s gap, so its edges may be out by a few tenths of an eV.", "The Fermi level has reached r²SCAN's own conduction band, whose carriers hold it back, so the barriers are less sure. The edges are read just behind the relaxed atoms.", "The comparison with measurements had no search of the whole zone, and took every spin–orbit shift from r²SCAN, so it doesn't test how the edges of Ge₄As₂Te₇ are found here."], "why_null": "Values of electron_barrier_eV, hole_barrier_eV, work_of_separation_J_per_m2, shortest_distance_across_A, interface_dipole_eV and bonding that aren't known to be sound are left out."}, "run_times": ["structure search with the learned potential PET-MAD and D3 (139 atoms): 405 s on 16 vCPUs (AMD EPYC).", "r²SCAN+rVV10 potentials and edges of a bulk crystal in our DFT code (13 atoms): 8 s on 16 vCPUs (AMD EPYC).", "HSE06 band edges of a bulk crystal in our DFT code (13 atoms): 43 s on 16 vCPUs (AMD EPYC).", "r²SCAN+rVV10 relaxation of a slab in our DFT code, 3 runs (48 to 139 atoms): 46 to 500 s each on 16 vCPUs (AMD EPYC, Intel Xeon).", "r²SCAN+rVV10 single point of a slab in our DFT code, 3 runs (48 to 139 atoms): 26 to 489 s each on 16 vCPUs (AMD EPYC).", "HSE06 band edges of Ge₄As₂Te₇, at listed points and over the zone, in our DFT code (13 atoms): 103 s on 16 vCPUs (AMD EPYC).", "HSE06 band edges of Ge₄As₂Te₇ over the zone, without and with spin–orbit coupling, each started from r²SCAN, in our DFT code (13 atoms): 436 s on 16 vCPUs (Intel Xeon)."]}